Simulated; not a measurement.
{"material": "F-43m AlAs(110) on Aem2 Bi₂TeO₅(100)", "family": "junctions of semiconductors and insulators", "design": {"substrate": "Bi2TeO5", "film": "AlAs", "fit": 1}, "method": "One abrupt interface between two stoichiometric slabs in vacuum, at 0 K, with the film strained to the substrate. Indices are on the axes of each space group's standard setting. Each crystal was relaxed beforehand in r²SCAN+rVV10 in VASP. The learned potential PET-MAD ranked its faces and endings, and with D3 chose the arrangement, and but for magnetic metals and some other magnets set the film's thinning and inner displacements and each slab's far face, which DFT holds as they are. r²SCAN+rVV10 in our DFT code (PAW, 480 eV, dipole correction) relaxed up to 6 Å on each side of the interface, and the same atoms of each slab alone, for up to three pairs of endings. The values are those of the pair with the highest work of separation less the cost of its two cuts, which is the potential's less what the bare slabs gain in DFT. Band edges are those of the unstrained bulk crystals in HSE06, plus any spin–orbit shift from r²SCAN in VASP, lined up by the atoms' potentials in each slab's middle, and followed to the interface along any field there.", "check_against_measurements": {"summary": "The valence offsets were compared with published measurements on 103 pairs, whatever face was measured, and the conduction offsets on 40, many of them derived from measured gaps. They were 0.91 and 0.93 eV off (root mean square). Half of the valence offsets were within 0.38 eV, but 19 missed by over 1 eV, and the worst by 3.9 eV. Sorted afterwards, those with a face that is said to be made neutral by a partly filled plane, or with a warning of a field, did no better than predicting no change, and those with a gap of over 6 eV were about 1.2 eV off. The work and the dipole are unchecked. About a fifth of the library was added after this comparison: most of its magnets, ordered alloys and semimetals, every crystal of over 24 atoms, and those with Pr, Nd or a noble gas.", "properties": {"valence offset": {"bar": "missed, with a mean error in a change of 0.92 eV, against a bar of 0.35 and 1.76 for predicting no change", "least_change_taken_as_resolved": "0.95 eV"}, "conduction offset": {"bar": "missed, with a mean error in a change of 0.70 eV, against a bar of 0.35 and 1.42 for predicting no change", "least_change_taken_as_resolved": "0.95 eV"}}}, "known_limit": "Our DFT code often warns that a k-mesh, which is shifted off Γ, lacks the crystal's symmetry. For 107 bulk crystals with that warning, the HSE06 gaps were within 0.1 eV of VASP's. Its effect on the slabs is untested.", "warnings": ["Only those faces of Bi₂TeO₅ that have small cells were tried, so it may have one of lower energy.", "Nothing tests how far the two crystals would react in time, or whether this interface could be grown. Other faces, endings or oxygen contents can give very different values."], "caution": "Some of these results are doubtful; see the notes after them.", "substrate": {"formula": "Bi2TeO5", "space_group": "Aem2", "lattice_lengths_A": [11.521, 16.439, 5.494], "face": "(100)", "cells_in_the_ending": 1, "outer_planes_before_relaxing": "O₂, BiTe₂ at 0.7 Å, O₂ at 1.6 Å, O₂ at 2.3 Å", "on_the_relaxed_bare_face": "each element's outermost atom lies at a depth of 0.0 Å for O, 0.6 Å for Bi and 0.7 Å for Te", "hse06_gap_eV": 3.09, "r2scan_rvv10_gap_without_spin_orbit_coupling_eV": 2.47, "spin_orbit_coupling_included": true, "bare_ionisation_energy_eV": 6.16, "bare_electron_affinity_eV": 3.07}, "film": {"formula": "AlAs", "space_group": "F-43m", "lattice_lengths_A": [5.667, 5.667, 5.667], "face": "(110)", "cells_in_the_ending": 1, "outer_planes_before_relaxing": "AlAs, AlAs at 2.0 Å", "on_the_relaxed_bare_face": "each element's outermost atom lies at a depth of 0.0 Å for As and 0.7 Å for Al", "note": "The lattice lengths are the unstrained crystal's, and the bare levels the strained film's.", "hse06_gap_eV": 1.98, "r2scan_rvv10_gap_without_spin_orbit_coupling_eV": 1.76, "spin_orbit_coupling_included": true, "bare_ionisation_energy_eV": 5.75, "bare_electron_affinity_eV": 3.77}, "fit": "4 cells of AlAs(110) on 2 of Bi₂TeO₅(100), with [001] along [001], in 90.3 Å² and 200 atoms; the film is strained by +2.6% and −3.0% in the plane and +0.8% along its normal", "values": {"valence_offset_eV": 1.9, "conduction_offset_eV": 0.79, "work_of_separation_J_per_m2": 0.87, "shortest_distance_across_A": 1.8, "interface_dipole_eV": 1.49, "alignment": "staggered (type II), with the lower conduction edge in Bi₂TeO₅ and the higher valence edge in AlAs"}, "standard_errors": {}, "definitions": {"valence_offset_eV": "The film's valence edge less the substrate's.", "conduction_offset_eV": "The film's conduction edge less the substrate's.", "work_of_separation_J_per_m2": "The energy to part the interface into two relaxed slabs, with the film still strained.", "shortest_distance_across_A": "The shortest distance between an atom of the substrate and one of the film.", "interface_dipole_eV": "How far joining raises the film's levels against the substrate's, from where a common vacuum level puts them."}, "search": ["the learned potential PET-MAD, with D3's dispersion, relaxed 32 placings, and has a work of separation of 0.91 J/m² for this one", "Bi₂TeO₅ ends, before relaxing and in one cell of its face, in O₂, BiTe₂ at 0.7 Å, O₂ at 1.6 Å, O₂ at 2.3 Å", "AlAs ends, before relaxing and in one cell of its face, in AlAs, AlAs at 2.0 Å"], "other_endings": [], "bonding": "shortest distance across 1.80 Å (Al–O, the film's atom first); contacts within 1.17 times their covalent radii and 0.7 Å of both atoms' shortest: Al–O 3.3 per nm² at 1.80–1.85 Å, As–Bi 1.1 per nm² at 3.08 Å", "structure": {"cell_A": [[5.494, 0.0, 0.0], [0.0, 16.439, 0.0], [0.0, 0.0, 53.76]], "symbols": "O O Bi Te Te O O O O O Bi Bi Bi O O O O O O Bi Bi Bi O O O O O Te Te Bi O O O O Bi Te Te O O O O O Bi Bi Bi O O O O O O Bi Bi Bi O O O O O Te Te Bi O O O O Bi Te Te O O O O O Bi Bi Bi O O O O O O Bi Bi Bi O O O O O Te Te Bi O O O O Bi Te Te O O O O O Bi Bi Bi O O O O O O Bi Bi Bi O O O O O Te Te Bi O O Al As Al As Al As Al As Al As Al As Al As Al As Al As Al As Al As Al As Al As Al As Al As Al As Al As Al As Al As Al As Al As Al As Al As Al As Al As Al As Al As Al As Al As Al As Al As Al As Al As Al As Al As Al As", "substrate_atoms": 128, "positions_from_the_learned_potential_A": [[1.61, 5.81, 6.88], [1.6, 2.39, 6.88], [0.24, 4.11, 7.46], [2.98, 6.9, 7.57], [2.97, 1.32, 7.58], [4.08, 5.64, 8.42], [4.06, 2.6, 8.42], [2.12, 7.55, 9.1], [2.12, 0.67, 9.11], [0.9, 4.1, 9.4], [2.83, 4.11, 10.44], [0.23, 6.83, 10.56], [0.23, 1.39, 10.56], [1.77, 5.58, 11.62], [1.77, 2.64, 11.62], [4.1, 0.0, 11.82], [1.35, 0.0, 11.82], [4.52, 2.64, 12.03], [4.52, 5.58, 12.03], [2.98, 1.4, 13.09], [2.98, 6.82, 13.09], [0.08, 4.11, 13.21], [3.63, 4.11, 14.23], [4.87, 0.73, 14.56], [4.87, 7.49, 14.56], [1.32, 2.61, 15.24], [1.32, 5.61, 15.24], [0.28, 1.31, 16.08], [0.28, 6.91, 16.08], [2.9, 4.11, 16.16], [4.43, 2.39, 16.83], [4.43, 5.83, 16.83], [1.68, 5.83, 18.34], [1.68, 2.39, 18.34], [0.16, 4.11, 19.01], [3.03, 6.91, 19.09], [3.03, 1.31, 19.09], [4.07, 5.61, 19.93], [4.07, 2.61, 19.93], [2.13, 7.49, 20.61], [2.13, 0.73, 20.61], [0.89, 4.11, 20.94], [2.83, 4.11, 21.96], [0.23, 6.82, 22.08], [0.23, 1.4, 22.08], [1.77, 5.58, 23.14], [1.77, 2.64, 23.14], [4.1, 0.0, 23.35], [1.35, 0.0, 23.35], [4.51, 2.64, 23.49], [4.55, 5.62, 23.62], [2.99, 1.51, 24.58], [2.89, 6.83, 24.53], [5.43, 4.09, 24.83], [3.33, 3.91, 25.43], [5.2, 0.85, 25.99], [4.31, 6.02, 27.37], [2.07, 1.82, 27.34], [1.43, 5.8, 26.59], [0.24, 1.54, 27.67], [0.47, 6.69, 27.97], [3.02, 4.15, 27.51], [5.2, 3.31, 27.33], [1.23, 5.51, 29.28], [4.36, 14.03, 6.88], [4.35, 10.61, 6.88], [2.99, 12.33, 7.46], [0.23, 15.12, 7.57], [0.23, 9.54, 7.58], [1.33, 13.85, 8.42], [1.32, 10.82, 8.42], [4.87, 15.77, 9.1], [4.87, 8.89, 9.11], [3.64, 12.32, 9.4], [0.09, 12.33, 10.44], [2.98, 15.05, 10.56], [2.98, 9.61, 10.56], [4.52, 13.8, 11.62], [4.52, 10.86, 11.62], [1.35, 8.22, 11.82], [4.1, 8.22, 11.82], [1.77, 10.86, 12.03], [1.77, 13.8, 12.03], [0.23, 9.62, 13.09], [0.23, 15.04, 13.09], [2.83, 12.33, 13.21], [0.89, 12.33, 14.23], [2.13, 8.95, 14.56], [2.13, 15.7, 14.56], [4.07, 10.83, 15.24], [4.07, 13.83, 15.24], [3.03, 9.53, 16.08], [3.03, 15.13, 16.08], [0.16, 12.33, 16.16], [1.68, 10.61, 16.83], [1.68, 14.05, 16.83], [4.43, 14.05, 18.34], [4.43, 10.61, 18.34], [2.9, 12.33, 19.01], [0.28, 15.13, 19.09], [0.28, 9.53, 19.09], [1.32, 13.83, 19.93], [1.32, 10.83, 19.93], [4.87, 15.7, 20.61], [4.87, 8.95, 20.61], [3.63, 12.33, 20.94], [0.08, 12.33, 21.96], [2.98, 15.04, 22.08], [2.98, 9.62, 22.08], [4.52, 13.8, 23.14], [4.52, 10.86, 23.14], [1.35, 8.22, 23.35], [4.1, 8.22, 23.35], [1.76, 10.87, 23.56], [1.67, 13.74, 23.51], [0.26, 9.76, 24.59], [0.17, 15.09, 24.54], [2.66, 12.42, 24.87], [0.77, 11.95, 25.82], [2.21, 9.07, 26.07], [2.25, 14.59, 26.04], [3.86, 11.13, 27.08], [4.61, 14.03, 27.35], [3.25, 9.39, 27.57], [3.08, 15.12, 27.64], [0.17, 12.22, 27.9], [1.87, 9.87, 28.82], [2.01, 13.99, 28.81], [2.86, 1.55, 46.21], [3.98, 3.6, 46.88], [5.17, 3.6, 44.74], [1.04, 1.54, 44.62], [2.45, 1.55, 42.6], [3.82, 3.6, 42.65], [5.18, 3.6, 40.61], [1.05, 1.55, 40.61], [2.43, 1.55, 38.59], [3.79, 3.6, 38.59], [5.18, 3.6, 36.57], [1.05, 1.55, 36.57], [2.45, 1.55, 34.58], [3.79, 3.61, 34.57], [5.16, 3.65, 32.53], [1.0, 1.56, 32.6], [2.81, 1.57, 31.03], [3.83, 3.66, 30.5], [2.86, 5.66, 46.21], [3.98, 7.71, 46.88], [5.17, 7.71, 44.74], [1.04, 5.65, 44.62], [2.45, 5.66, 42.6], [3.82, 7.71, 42.65], [5.18, 7.71, 40.61], [1.05, 5.66, 40.61], [2.43, 5.66, 38.59], [3.79, 7.71, 38.59], [5.18, 7.71, 36.57], [1.05, 5.66, 36.57], [2.45, 5.68, 34.58], [3.79, 7.74, 34.56], [5.11, 7.73, 32.49], [0.99, 5.7, 32.64], [2.37, 5.68, 30.66], [3.84, 7.66, 30.43], [2.86, 9.77, 46.21], [3.98, 11.82, 46.88], [5.17, 11.82, 44.74], [1.04, 9.76, 44.62], [2.45, 9.77, 42.6], [3.82, 11.82, 42.65], [5.18, 11.82, 40.61], [1.05, 9.77, 40.61], [2.43, 9.77, 38.59], [3.79, 11.82, 38.59], [5.18, 11.82, 36.57], [1.05, 9.77, 36.57], [2.42, 9.77, 34.52], [3.81, 11.82, 34.55], [5.2, 11.82, 32.51], [1.04, 9.76, 32.48], [2.55, 9.79, 30.54], [3.94, 11.83, 30.48], [2.86, 13.88, 46.21], [3.98, 15.93, 46.88], [5.17, 15.93, 44.74], [1.04, 13.87, 44.62], [2.45, 13.88, 42.6], [3.82, 15.93, 42.65], [5.18, 15.93, 40.61], [1.05, 13.88, 40.61], [2.43, 13.88, 38.59], [3.79, 15.93, 38.59], [5.18, 15.93, 36.57], [1.05, 13.88, 36.57], [2.44, 13.87, 34.54], [3.8, 15.93, 34.56], [5.22, 15.89, 32.55], [1.09, 13.86, 32.49], [2.63, 13.89, 30.54], [3.96, 15.96, 30.48]], "relaxed_positions_A": [[1.61, 5.81, 6.88], [1.6, 2.39, 6.88], [0.24, 4.11, 7.46], [2.98, 6.9, 7.57], [2.97, 1.32, 7.58], [4.08, 5.64, 8.42], [4.06, 2.6, 8.42], [2.12, 7.55, 9.1], [2.12, 0.67, 9.11], [0.9, 4.1, 9.4], [2.83, 4.11, 10.44], [0.23, 6.83, 10.56], [0.23, 1.39, 10.56], [1.77, 5.58, 11.62], [1.77, 2.64, 11.62], [4.1, 0.0, 11.82], [1.35, 0.0, 11.82], [4.52, 2.64, 12.03], [4.52, 5.58, 12.03], [2.98, 1.4, 13.09], [2.98, 6.82, 13.09], [0.08, 4.11, 13.21], [3.63, 4.11, 14.23], [4.87, 0.73, 14.56], [4.87, 7.49, 14.56], [1.32, 2.61, 15.24], [1.32, 5.61, 15.24], [0.28, 1.31, 16.08], [0.28, 6.91, 16.08], [2.9, 4.11, 16.16], [4.43, 2.39, 16.83], [4.43, 5.83, 16.83], [1.68, 5.83, 18.34], [1.68, 2.39, 18.34], [0.16, 4.11, 19.01], [3.03, 6.91, 19.09], [3.03, 1.31, 19.09], [4.07, 5.61, 19.93], [4.07, 2.61, 19.93], [2.13, 7.49, 20.61], [2.13, 0.73, 20.61], [0.89, 4.11, 20.94], [2.83, 4.11, 21.96], [0.23, 6.82, 22.08], [0.23, 1.4, 22.08], [1.77, 5.58, 23.14], [1.77, 2.64, 23.14], [4.1, 0.0, 23.35], [1.35, 0.0, 23.35], [4.51, 2.64, 23.48], [4.56, 5.63, 23.6], [3.0, 1.51, 24.59], [2.88, 6.83, 24.53], [5.43, 4.1, 24.82], [3.31, 3.95, 25.37], [5.17, 0.83, 26.0], [4.24, 6.04, 27.32], [2.03, 1.86, 27.28], [1.34, 5.83, 26.54], [0.22, 1.56, 27.64], [0.39, 6.72, 27.94], [2.97, 4.18, 27.46], [5.14, 3.3, 27.27], [1.22, 5.56, 29.21], [4.36, 14.03, 6.88], [4.35, 10.61, 6.88], [2.99, 12.33, 7.46], [0.23, 15.12, 7.57], [0.23, 9.54, 7.58], [1.33, 13.85, 8.42], [1.32, 10.82, 8.42], [4.87, 15.77, 9.1], [4.87, 8.89, 9.11], [3.64, 12.32, 9.4], [0.09, 12.33, 10.44], [2.98, 15.05, 10.56], [2.98, 9.61, 10.56], [4.52, 13.8, 11.62], [4.52, 10.86, 11.62], [1.35, 8.22, 11.82], [4.1, 8.22, 11.82], [1.77, 10.86, 12.03], [1.77, 13.8, 12.03], [0.23, 9.62, 13.09], [0.23, 15.04, 13.09], [2.83, 12.33, 13.21], [0.89, 12.33, 14.23], [2.13, 8.95, 14.56], [2.13, 15.7, 14.56], [4.07, 10.83, 15.24], [4.07, 13.83, 15.24], [3.03, 9.53, 16.08], [3.03, 15.13, 16.08], [0.16, 12.33, 16.16], [1.68, 10.61, 16.83], [1.68, 14.05, 16.83], [4.43, 14.05, 18.34], [4.43, 10.61, 18.34], [2.9, 12.33, 19.01], [0.28, 15.13, 19.09], [0.28, 9.53, 19.09], [1.32, 13.83, 19.93], [1.32, 10.83, 19.93], [4.87, 15.7, 20.61], [4.87, 8.95, 20.61], [3.63, 12.33, 20.94], [0.08, 12.33, 21.96], [2.98, 15.04, 22.08], [2.98, 9.62, 22.08], [4.52, 13.8, 23.14], [4.52, 10.86, 23.14], [1.35, 8.22, 23.35], [4.1, 8.22, 23.35], [1.76, 10.88, 23.53], [1.68, 13.74, 23.49], [0.26, 9.79, 24.6], [0.18, 15.07, 24.55], [2.66, 12.42, 24.87], [0.75, 11.94, 25.76], [2.24, 9.09, 26.01], [2.25, 14.56, 26.02], [3.9, 11.08, 27.06], [4.59, 14.01, 27.32], [3.28, 9.35, 27.52], [3.08, 15.11, 27.61], [0.16, 12.22, 27.89], [1.9, 9.85, 28.75], [2.02, 14.0, 28.77], [2.87, 1.56, 46.17], [3.98, 3.61, 46.84], [5.17, 3.61, 44.7], [1.04, 1.56, 44.58], [2.45, 1.56, 42.56], [3.82, 3.62, 42.61], [5.18, 3.61, 40.57], [1.05, 1.56, 40.57], [2.44, 1.56, 38.55], [3.8, 3.61, 38.55], [5.18, 3.61, 36.53], [1.05, 1.56, 36.53], [2.45, 1.56, 34.54], [3.79, 3.62, 34.52], [5.15, 3.67, 32.49], [0.99, 1.57, 32.54], [2.81, 1.58, 30.97], [3.85, 3.66, 30.41], [2.87, 5.67, 46.17], [3.98, 7.72, 46.84], [5.17, 7.72, 44.7], [1.04, 5.67, 44.58], [2.45, 5.67, 42.56], [3.82, 7.73, 42.61], [5.18, 7.72, 40.57], [1.05, 5.67, 40.57], [2.44, 5.67, 38.55], [3.8, 7.72, 38.55], [5.18, 7.72, 36.53], [1.05, 5.67, 36.53], [2.45, 5.68, 34.54], [3.8, 7.74, 34.51], [5.13, 7.73, 32.45], [1.01, 5.7, 32.59], [2.36, 5.68, 30.59], [3.87, 7.65, 30.36], [2.87, 9.78, 46.17], [3.98, 11.83, 46.84], [5.17, 11.83, 44.7], [1.04, 9.78, 44.58], [2.45, 9.78, 42.56], [3.82, 11.84, 42.61], [5.18, 11.83, 40.57], [1.05, 9.78, 40.57], [2.44, 9.78, 38.55], [3.8, 11.83, 38.55], [5.18, 11.83, 36.53], [1.05, 9.78, 36.53], [2.42, 9.78, 34.49], [3.81, 11.82, 34.5], [5.2, 11.82, 32.47], [1.06, 9.76, 32.42], [2.56, 9.78, 30.47], [3.93, 11.84, 30.42], [2.87, 13.89, 46.17], [3.98, 15.94, 46.84], [5.17, 15.94, 44.7], [1.04, 13.89, 44.58], [2.45, 13.89, 42.56], [3.82, 15.95, 42.61], [5.18, 15.94, 40.57], [1.05, 13.89, 40.57], [2.44, 13.89, 38.55], [3.8, 15.94, 38.55], [5.18, 15.94, 36.53], [1.05, 13.89, 36.53], [2.45, 13.87, 34.5], [3.8, 15.94, 34.51], [5.22, 15.89, 32.51], [1.1, 13.86, 32.44], [2.62, 13.91, 30.51], [3.97, 15.97, 30.42]], "largest_force_eV_per_A": 0.064}, "notes_on_the_results": {"warnings": ["The joined cell has rearranged, moving an atom of O in Bi₂TeO₅ by 2.5 Å, and another search could end elsewhere."]}, "run_times": ["structure search with the learned potential PET-MAD and D3 (200 atoms): 578 s on 16 vCPUs (AMD EPYC).", "r²SCAN+rVV10 potentials and edges of a bulk crystal in our DFT code, 2 runs (2 to 32 atoms): 4 to 11 s each on 16 vCPUs (AMD EPYC).", "HSE06 band edges of a bulk crystal in our DFT code (32 atoms): 25 s on 60 vCPUs (AMD EPYC).", "HSE06 band edges of a bulk crystal in our DFT code (2 atoms): 6 s on 16 vCPUs (AMD EPYC).", "r²SCAN+rVV10 relaxation of a slab in our DFT code, 3 runs (72 to 200 atoms): 93 to 964 s each on 16 vCPUs (AMD EPYC).", "r²SCAN+rVV10 single point of a slab in our DFT code, 3 runs (72 to 200 atoms): 37 to 335 s each on 16 vCPUs (AMD EPYC)."]}